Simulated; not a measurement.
{"material": "Fd-3m LaRh₂(110) on Pnma CaZrO₃(100)", "family": "metals on semiconductors and insulators", "design": {"substrate": "CaZrO3", "film": "LaRh2", "fit": 1}, "method": "One abrupt interface between two stoichiometric slabs in vacuum, at 0 K, with the film strained to the substrate. Indices are on the axes of each space group's standard setting. Each crystal was relaxed beforehand in r²SCAN+rVV10 in VASP. The learned potential PET-MAD ranked its faces and endings, and with D3 chose the arrangement, and but for magnetic metals and some other magnets set the film's thinning and inner displacements and each slab's far face, which DFT holds as they are. r²SCAN+rVV10 in our DFT code (PAW, 480 eV, dipole correction) relaxed up to 6 Å on each side of the interface, and the same atoms of each slab alone, for up to three pairs of endings. The values are those of the pair with the highest work of separation less the cost of its two cuts, which is the potential's less what the bare slabs gain in DFT. Band edges are those of the unstrained bulk crystals in HSE06, plus any spin–orbit shift from r²SCAN in VASP, lined up by the atoms' potentials in each slab's middle, and followed to the interface along any field there.", "check_against_measurements": {"summary": "The barriers were compared with published measurements on 249 pairs, whatever face was measured and with a pair's two barriers related by its measured gap, and were 0.45 eV off for electrons and 0.53 for holes (root mean square), with the largest misses on wide gaps. Their differences between two substrates under one metal beat predicting none, though for electrons only narrowly without the gaps of over 5 eV, but those between two metals on one substrate didn't: they were 0.44 eV off against 0.38, though 70% of those measured at 0.2 eV or more had the right sign. The works were compared with those of 62 pairs, mostly from liquid drops on ceramics or glass and then raised by 28% (the median by which the solid metals' calculated surface energies exceed their liquids' measured surface tensions), and were 0.76 J/m² too high on average, most of all on nitrides, SiC and diamond, and their differences were worse than predicting none (1.04 against 0.54 J/m²). The dipole is unchecked. Where two metals' barriers were calculated to differ by 0.65 eV or more, the measured difference was typically a third of that, so a ranking of metals is the calculation's, and may not hold in real contacts. The 25 electron barriers that were calculated at 0.6 eV or less, with 1.5 eV or more for holes, were 0.5 eV too low on average. About a fifth of the library was added after this comparison: most of its magnets, ordered alloys and semimetals, every crystal of over 24 atoms, and those with Pr, Nd or a noble gas. Eleven electron barriers with those metals, seven of them Cr's, were then 0.77 eV off, or 0.43 without Cr on BN, which was 2.2 eV too low. Three more were stopped unfinished.", "properties": {"electron barrier": {"bar": "missed, with an error in a change of substrate of 0.63 eV, against a bar of 0.40 and 1.31 for predicting no change", "least_change_taken_as_resolved": "0.65 eV"}, "hole barrier": {"bar": "missed, with an error in a change of substrate of 0.80 eV, against a bar of 0.40 and 1.71 for predicting no change", "least_change_taken_as_resolved": "0.8 eV"}}, "failed": {"a barrier's change between two metals on one substrate": "an error of 0.44 eV, against a bar of 0.40 and 0.38 for predicting no change", "work of separation": "an error in a change of 1.04 J/m², against a bar of 0.45 and 0.54 for predicting no change"}}, "known_limit": "Against measurements of liquid metals on crystals with a gap, this method's works of separation did worse than predicting no change. They are those of ideal, clean faces, and can be many times the measured ones, above all on diamond, SiC and nitrides.", "warnings": ["Nothing tests how far the two crystals would react in time, or whether this interface could be grown. Other faces, endings or oxygen contents can give very different values."], "substrate": {"formula": "CaZrO3", "space_group": "Pnma", "lattice_lengths_A": [5.766, 7.999, 5.572], "face": "(100)", "cells_in_the_ending": 1, "outer_planes_before_relaxing": "O₂, CaO at 0.9 Å, Zr₂O at 1.2 Å, Ca at 1.5 Å", "on_the_relaxed_bare_face": "each element's outermost atom lies at a depth of 0.0 Å for O, 0.7 Å for Ca and 0.9 Å for Zr", "hse06_gap_eV": 5.63, "r2scan_rvv10_gap_without_spin_orbit_coupling_eV": 4.57, "spin_orbit_coupling_included": true, "bare_ionisation_energy_eV": 7.5, "bare_electron_affinity_eV": 1.87}, "film": {"formula": "LaRh2", "space_group": "Fd-3m", "lattice_lengths_A": [7.628, 7.628, 7.628], "face": "(110)", "cells_in_the_ending": 1, "outer_planes_before_relaxing": "Rh₂, La₂Rh₂ at 1.3 Å, Rh₂ at 2.7 Å", "on_the_relaxed_bare_face": "each element's outermost atom lies at a depth of 0.0 Å for Rh and 0.8 Å for La", "note": "The lattice lengths are the unstrained crystal's, and the bare levels the strained film's.", "bare_work_function_eV": 3.77}, "fit": "1 cell of LaRh₂(110) on 1 of CaZrO₃(100), with [1-10] along [001], in 44.6 Å² and 100 atoms; the film is strained by +4.9% and +3.3% in the plane and −3.9% along its normal", "values": {"electron_barrier_eV": 1.19, "hole_barrier_eV": 4.45, "work_of_separation_J_per_m2": 1.98, "shortest_distance_across_A": 2.19, "interface_dipole_eV": 0.72}, "standard_errors": {"work_of_separation_J_per_m2": 0.08, "electron_barrier_eV": 0.06, "hole_barrier_eV": 0.06, "interface_dipole_eV": 0.2, "shortest_distance_across_A": 0.02}, "definitions": {"electron_barrier_eV": "The substrate's conduction edge less the Fermi level.", "hole_barrier_eV": "The Fermi level less the substrate's valence edge.", "work_of_separation_J_per_m2": "The energy to part the interface into two relaxed slabs, with the film still strained.", "shortest_distance_across_A": "The shortest distance between an atom of the substrate and one of the film.", "interface_dipole_eV": "How far joining raises the film's levels against the substrate's, from where a common vacuum level puts them.", "standard_errors": "Rough allowances for tied endings, a field in a slab, charge in r²SCAN's bands or a semimetal's gap on the k-mesh. They aren't statistical, and leave out the method's own error."}, "search": ["the learned potential PET-MAD, with D3's dispersion, relaxed 30 placings of 3 pairs of endings, and has a work of separation of 2.05 J/m² for this one", "CaZrO₃ ends, before relaxing and in one cell of its face, in O₂, CaO at 0.9 Å, Zr₂O at 1.2 Å, Ca at 1.5 Å", "LaRh₂ ends, before relaxing and in one cell of its face, in Rh₂, La₂Rh₂ at 1.3 Å, Rh₂ at 2.7 Å"], "other_endings": ["in the same DFT with LaRh₂ ending in Rh, La₂Rh₂ at 1.3 Å, Rh₂ at 2.7 Å (the cut goes through a plane of Rh₂, and leaves it partly filled, with Rh), which ranks 0.15 J/m² behind: electron barrier 1.31 eV, hole barrier 4.33 eV, dipole +0.32 eV and work of separation 1.82 J/m², with a bare work function of 3.50 eV for LaRh₂ and Rh–O nearest across (its joined cell's furthest atom, of La, moved 0.51 Å)", "in the same DFT with LaRh₂ ending in La₂Rh₂, Rh₂ at 1.3 Å, La₂Rh₂ at 2.7 Å, which ranks 0.38 J/m² behind: electron barrier 1.29 eV, hole barrier 4.35 eV, dipole −0.17 eV and work of separation 1.63 J/m², with a bare work function of 2.98 eV for LaRh₂ and Rh–O nearest across (its joined cell's furthest atom, of La, moved 0.37 Å)", "another pair of endings ties with the first, in this ranking or in the potential's alone, so its values could have come first"], "bonding": "shortest distance across 2.19 Å (Rh–O, the film's atom first); contacts within 1.17 times their covalent radii and 0.7 Å of both atoms' shortest: Rh–O 4.5 per nm² at 2.19–2.23 Å, La–O 9.0 per nm² at 2.49–2.79 Å, Rh–Zr 4.5 per nm² at 2.56–2.76 Å, Rh–Ca 2.2 per nm² at 3.32 Å", "structure": {"cell_A": [[5.572, 0.0, 0.0], [0.0, 7.999, 0.0], [0.0, 0.0, 44.8]], "symbols": "O O Ca O Zr Zr O Ca O O O O Ca O Zr Zr O Ca O O O O Ca O Zr Zr O Ca O O O O Ca O Zr Zr O Ca O O O O Ca O Zr Zr O Ca O O O O Ca O Zr Zr O Ca O O O O Ca O Zr Zr O Ca O O La La Rh Rh Rh Rh La La Rh Rh Rh Rh La La Rh Rh Rh Rh La La Rh Rh Rh Rh La La Rh Rh Rh Rh", "substrate_atoms": 70, "positions_from_the_learned_potential_A": [[3.7, 3.87, 6.53], [3.7, 0.14, 6.54], [2.91, 6.0, 7.21], [0.54, 2.0, 7.03], [5.4, 0.1, 7.45], [5.4, 3.9, 7.45], [5.25, 6.0, 7.49], [2.72, 2.01, 7.49], [1.7, 4.42, 8.52], [1.7, 7.57, 8.52], [4.57, 3.58, 9.21], [4.57, 0.41, 9.22], [0.1, 6.0, 9.94], [2.19, 2.0, 9.98], [2.75, 0.0, 10.23], [2.75, 4.0, 10.23], [3.39, 6.0, 10.43], [5.5, 2.0, 10.62], [1.12, 4.47, 11.42], [1.12, 7.53, 11.43], [3.88, 3.55, 11.99], [3.88, 0.45, 11.99], [2.71, 6.0, 12.84], [0.6, 2.0, 12.9], [0.0, 0.0, 13.14], [0.0, 4.0, 13.14], [4.97, 6.0, 13.38], [2.86, 2.0, 13.44], [1.69, 4.45, 14.29], [1.69, 7.54, 14.29], [4.48, 3.55, 14.87], [4.48, 0.45, 14.87], [0.08, 6.0, 15.72], [2.19, 2.0, 15.79], [2.79, 0.0, 16.02], [2.79, 4.0, 16.02], [3.38, 6.0, 16.26], [5.5, 2.0, 16.33], [1.1, 4.45, 17.17], [1.1, 7.54, 17.17], [3.88, 3.55, 17.76], [3.88, 0.45, 17.76], [2.71, 6.0, 18.6], [0.6, 2.0, 18.67], [0.0, 0.0, 18.91], [0.0, 4.0, 18.91], [4.97, 6.0, 19.15], [2.86, 2.0, 19.21], [1.69, 4.45, 20.06], [1.69, 7.54, 20.06], [4.45, 3.55, 20.63], [4.49, 0.46, 20.68], [0.06, 5.95, 21.45], [2.18, 1.98, 21.57], [2.8, 7.99, 21.75], [2.76, 3.99, 21.81], [3.39, 5.99, 22.02], [5.49, 2.09, 22.09], [1.01, 4.37, 22.9], [1.12, 7.45, 22.93], [3.89, 3.52, 23.5], [3.83, 0.37, 23.6], [2.72, 6.09, 24.29], [0.55, 1.96, 24.41], [0.01, 7.86, 24.58], [5.57, 3.94, 24.76], [4.9, 5.99, 25.09], [2.79, 2.06, 24.96], [1.74, 4.5, 25.58], [1.81, 7.58, 25.83], [0.75, 5.69, 38.23], [3.53, 0.25, 38.27], [4.94, 2.95, 38.0], [2.15, 2.94, 38.01], [3.54, 5.0, 37.1], [0.75, 0.89, 37.1], [3.53, 2.01, 35.57], [0.75, 3.89, 35.58], [2.14, 6.95, 35.79], [4.92, 6.95, 35.79], [0.75, 0.91, 34.48], [3.54, 4.98, 34.48], [0.74, 5.99, 33.13], [3.53, 7.9, 33.14], [4.92, 2.95, 33.14], [2.14, 2.94, 33.14], [3.53, 4.95, 31.84], [0.74, 0.94, 31.84], [3.53, 1.96, 30.58], [0.74, 3.99, 30.51], [2.13, 6.94, 30.52], [4.91, 6.93, 30.53], [0.75, 0.8, 29.24], [3.56, 5.06, 29.22], [0.74, 5.84, 27.54], [3.41, 0.01, 27.8], [4.94, 2.95, 28.07], [2.18, 2.89, 28.18], [3.51, 4.52, 26.72], [0.49, 1.15, 26.75]], "relaxed_positions_A": [[3.7, 3.87, 6.53], [3.7, 0.14, 6.54], [2.91, 6.0, 7.21], [0.54, 2.0, 7.03], [5.4, 0.1, 7.45], [5.4, 3.9, 7.45], [5.25, 6.0, 7.49], [2.72, 2.01, 7.49], [1.7, 4.42, 8.52], [1.7, 7.57, 8.52], [4.57, 3.58, 9.21], [4.57, 0.41, 9.22], [0.1, 6.0, 9.94], [2.19, 2.0, 9.98], [2.75, 0.0, 10.23], [2.75, 4.0, 10.23], [3.39, 6.0, 10.43], [5.5, 2.0, 10.62], [1.12, 4.47, 11.42], [1.12, 7.53, 11.43], [3.88, 3.55, 11.99], [3.88, 0.45, 11.99], [2.71, 6.0, 12.84], [0.6, 2.0, 12.9], [0.0, 0.0, 13.14], [0.0, 4.0, 13.14], [4.97, 6.0, 13.38], [2.86, 2.0, 13.44], [1.69, 4.45, 14.29], [1.69, 7.54, 14.29], [4.48, 3.55, 14.87], [4.48, 0.45, 14.87], [0.08, 6.0, 15.72], [2.19, 2.0, 15.79], [2.79, 0.0, 16.02], [2.79, 4.0, 16.02], [3.38, 6.0, 16.26], [5.5, 2.0, 16.33], [1.1, 4.45, 17.17], [1.1, 7.54, 17.17], [3.88, 3.55, 17.76], [3.88, 0.45, 17.76], [2.71, 6.0, 18.6], [0.6, 2.0, 18.67], [0.0, 0.0, 18.91], [0.0, 4.0, 18.91], [4.97, 6.0, 19.15], [2.86, 2.0, 19.21], [1.69, 4.45, 20.06], [1.69, 7.54, 20.06], [4.44, 3.54, 20.61], [4.49, 0.46, 20.66], [0.08, 5.96, 21.46], [2.18, 1.98, 21.56], [2.81, 8.0, 21.77], [2.76, 3.99, 21.81], [3.4, 5.99, 22.01], [5.49, 2.09, 22.09], [1.01, 4.4, 22.89], [1.13, 7.45, 22.95], [3.9, 3.51, 23.48], [3.85, 0.39, 23.6], [2.74, 6.07, 24.3], [0.56, 1.97, 24.39], [0.02, 7.89, 24.6], [5.57, 3.94, 24.74], [4.93, 6.0, 25.09], [2.77, 2.08, 24.96], [1.75, 4.48, 25.59], [1.83, 7.57, 25.85], [0.84, 5.65, 38.25], [3.62, 0.2, 38.28], [5.03, 2.9, 38.02], [2.24, 2.9, 38.02], [3.63, 4.95, 37.12], [0.85, 0.85, 37.12], [3.63, 1.96, 35.59], [0.84, 3.84, 35.6], [2.24, 6.9, 35.81], [5.02, 6.9, 35.81], [0.84, 0.87, 34.5], [3.63, 4.94, 34.5], [0.84, 5.94, 33.15], [3.62, 7.85, 33.16], [5.02, 2.91, 33.15], [2.23, 2.9, 33.15], [3.62, 4.9, 31.86], [0.84, 0.9, 31.86], [3.65, 1.91, 30.62], [0.88, 3.95, 30.56], [2.24, 6.9, 30.56], [5.02, 6.86, 30.54], [0.81, 0.77, 29.31], [3.63, 4.98, 29.24], [0.77, 5.78, 27.48], [3.43, -0.03, 27.87], [5.08, 2.93, 28.21], [2.29, 2.82, 28.16], [3.65, 4.43, 26.67], [0.5, 1.08, 26.82]], "largest_force_eV_per_A": 0.075}, "run_times": ["structure search with the learned potential PET-MAD and D3 (100 atoms): 219 s on 16 vCPUs (AMD EPYC).", "r²SCAN+rVV10 potentials and edges of a bulk crystal in our DFT code (20 atoms): 6 s on 16 vCPUs (AMD EPYC).", "HSE06 band edges of a bulk crystal in our DFT code (20 atoms): 22 s on 60 vCPUs (AMD EPYC).", "r²SCAN+rVV10 relaxation of a slab in our DFT code, 7 runs (30 to 100 atoms): 69 to 584 s each on 16 vCPUs (Intel Xeon).", "r²SCAN+rVV10 single point of a slab in our DFT code, 7 runs (30 to 100 atoms): 46 to 370 s each on 16 vCPUs (Intel Xeon)."]}